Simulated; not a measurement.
{"series": "OH replaced by Cl, on hydroxylated monoclinic HfO₂(-111), with 2.3 terminal OH and 2.3 bridging OH per nm²", "what_changes": "the coverage", "about": "These values are gathered from the members' own records, and the series may have further members that aren't given here. A pair of members is compared in the methods that have both. The methods disagree on it if two put it in opposite orders, each by more than any stated margin, and it's otherwise too close to tell if one is within that margin. Signs are counted likewise. A percentage is null where the mean size is within the margin. Agreement between methods doesn't show that they're right.", "quantities": [{"quantity": "the mean energy of OH(surface) + HCl(g) → Cl(surface) + H₂O(g), in eV", "methods_and_checks": ["r²SCAN+rVV10, on the lowest structures that a search on learned potentials and DFT's relaxations found. A mean or a change counts from the starting surface. RPBE, rev-vdW-DF2 and HSE06 are single points on the r²SCAN+rVV10 structures and lattice, and of those only rev-vdW-DF2 has dispersion. The cell keeps the untreated lattice, so a modified layer can be strained. Energies have no zero-point, thermal or spin–orbit terms, and none is a barrier. These values haven't been checked against measurements."], "members": [{"member": "0.8 per nm², or 1/3 for each (1×1) cell of the unreconstructed face", "note": "The added atoms lie on the surface, and break none of its back bonds.", "r²SCAN+rVV10": -0.56, "RPBE": -0.24, "rev-vdW-DF2": -0.44, "HSE06": -0.41}, {"member": "1.5 per nm², or 2/3 for each (1×1) cell of the unreconstructed face", "note": "The added atoms lie on the surface, and break none of its back bonds.", "r²SCAN+rVV10": -0.55, "RPBE": -0.35, "rev-vdW-DF2": -0.46, "HSE06": -0.48}, {"member": "3.1 per nm², or 4/3 for each (1×1) cell of the unreconstructed face", "note": "The added atoms lie on the surface, and break none of its back bonds.", "r²SCAN+rVV10": -0.42, "RPBE": -0.26, "rev-vdW-DF2": -0.35, "HSE06": -0.38}, {"member": "4.6 per nm², or 2 for each (1×1) cell of the unreconstructed face", "note": "The added atoms lie on the surface, and break none of its back bonds.", "r²SCAN+rVV10": -0.29, "RPBE": -0.16, "rev-vdW-DF2": -0.24, "HSE06": -0.26}], "agreement": {"margin": 0.03, "all methods": {"on_each_member's_sign": {"agree": 4, "disagree": 0}, "on_each_pair's_order": {"agree": 4, "disagree": 0, "too_close_to_tell": 2}}, "RPBE against r²SCAN+rVV10": {"on_each_member's_sign": {"agree": 4, "disagree": 0}, "on_each_pair's_order": {"agree": 4, "disagree": 0, "too_close_to_tell": 2}, "mean_difference": 0.203, "mean_absolute_difference_as_percent_of_the_mean_size": 44.5, "mean_absolute_difference_in_changes_between_members_as_percent_of_their_mean_size": 64.9}, "rev-vdW-DF2 against r²SCAN+rVV10": {"on_each_member's_sign": {"agree": 4, "disagree": 0}, "on_each_pair's_order": {"agree": 5, "disagree": 0, "too_close_to_tell": 1}, "mean_difference": 0.0825, "mean_absolute_difference_as_percent_of_the_mean_size": 18.1, "mean_absolute_difference_in_changes_between_members_as_percent_of_their_mean_size": 24.5}, "HSE06 against r²SCAN+rVV10": {"on_each_member's_sign": {"agree": 4, "disagree": 0}, "on_each_pair's_order": {"agree": 4, "disagree": 0, "too_close_to_tell": 2}, "mean_difference": 0.0725, "mean_absolute_difference_as_percent_of_the_mean_size": 15.9, "mean_absolute_difference_in_changes_between_members_as_percent_of_their_mean_size": 41.5}}}, {"quantity": "the rise of the vacuum level over the slab's inside, in eV", "methods_and_checks": ["r²SCAN+rVV10, on the lowest structures that a search on learned potentials and DFT's relaxations found. A mean or a change counts from the starting surface. RPBE, rev-vdW-DF2 and HSE06 are single points on the r²SCAN+rVV10 structures and lattice, and of those only rev-vdW-DF2 has dispersion. The cell keeps the untreated lattice, so a modified layer can be strained. Energies have no zero-point, thermal or spin–orbit terms, and none is a barrier. These values haven't been checked against measurements."], "members": [{"member": "0.8 per nm², or 1/3 for each (1×1) cell of the unreconstructed face", "r²SCAN+rVV10": -0.21, "RPBE": -0.19, "rev-vdW-DF2": -0.19, "HSE06": -0.24}, {"member": "1.5 per nm², or 2/3 for each (1×1) cell of the unreconstructed face", "r²SCAN+rVV10": 0.09, "RPBE": 0.11, "rev-vdW-DF2": 0.09, "HSE06": 0.07}, {"member": "3.1 per nm², or 4/3 for each (1×1) cell of the unreconstructed face", "r²SCAN+rVV10": 0.58, "RPBE": 0.59, "rev-vdW-DF2": 0.55, "HSE06": 0.56}, {"member": "4.6 per nm², or 2 for each (1×1) cell of the unreconstructed face", "r²SCAN+rVV10": 1.06, "RPBE": 1.05, "rev-vdW-DF2": 1.0, "HSE06": 1.05}], "agreement": {"margin": 0.03, "all methods": {"on_each_member's_sign": {"agree": 4, "disagree": 0}, "on_each_pair's_order": {"agree": 6, "disagree": 0}}, "RPBE against r²SCAN+rVV10": {"on_each_member's_sign": {"agree": 4, "disagree": 0}, "on_each_pair's_order": {"agree": 6, "disagree": 0}, "mean_difference": 0.01, "mean_absolute_difference_as_percent_of_the_mean_size": 3.1, "mean_absolute_difference_in_changes_between_members_as_percent_of_their_mean_size": 2.3}, "rev-vdW-DF2 against r²SCAN+rVV10": {"on_each_member's_sign": {"agree": 4, "disagree": 0}, "on_each_pair's_order": {"agree": 6, "disagree": 0}, "mean_difference": -0.0175, "mean_absolute_difference_as_percent_of_the_mean_size": 5.7, "mean_absolute_difference_in_changes_between_members_as_percent_of_their_mean_size": 6.3}, "HSE06 against r²SCAN+rVV10": {"on_each_member's_sign": {"agree": 4, "disagree": 0}, "on_each_pair's_order": {"agree": 6, "disagree": 0}, "mean_difference": -0.02, "mean_absolute_difference_as_percent_of_the_mean_size": 4.1, "mean_absolute_difference_in_changes_between_members_as_percent_of_their_mean_size": 1.4}}}]}